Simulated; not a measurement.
{"material": "Pm-3m RuAl(110) on P2₁/m HfSe₃(001)", "family": "metals on semiconductors and insulators", "design": {"substrate": "HfSe3", "film": "RuAl", "fit": 1}, "method": "One abrupt interface between two stoichiometric slabs in vacuum, at 0 K, with the film strained to the substrate. Indices are on the axes of each space group's standard setting. Each crystal was relaxed beforehand in r²SCAN+rVV10 in VASP. The learned potential PET-MAD ranked its faces and endings, and with D3 chose the arrangement, and but for magnetic metals and some other magnets set the film's thinning and inner displacements and each slab's far face, which DFT holds as they are. r²SCAN+rVV10 in our DFT code (PAW, 480 eV, dipole correction) relaxed up to 6 Å on each side of the interface, and the same atoms of each slab alone, for up to three pairs of endings. The values are those of the pair with the highest work of separation less the cost of its two cuts, which is the potential's less what the bare slabs gain in DFT. Band edges are those of the unstrained bulk crystals in HSE06, plus any spin–orbit shift from r²SCAN in VASP, lined up by the atoms' potentials in each slab's middle, and followed to the interface along any field there.", "check_against_measurements": {"summary": "The barriers were compared with published measurements on 249 pairs, whatever face was measured and with a pair's two barriers related by its measured gap, and were 0.45 eV off for electrons and 0.53 for holes (root mean square), with the largest misses on wide gaps. Their differences between two substrates under one metal beat predicting none, though for electrons only narrowly without the gaps of over 5 eV, but those between two metals on one substrate didn't: they were 0.44 eV off against 0.38, though 70% of those measured at 0.2 eV or more had the right sign. The works were compared with those of 62 pairs, mostly from liquid drops on ceramics or glass and then raised by 28% (the median by which the solid metals' calculated surface energies exceed their liquids' measured surface tensions), and were 0.76 J/m² too high on average, most of all on nitrides, SiC and diamond, and their differences were worse than predicting none (1.04 against 0.54 J/m²). The dipole is unchecked. Where two metals' barriers were calculated to differ by 0.65 eV or more, the measured difference was typically a third of that, so a ranking of metals is the calculation's, and may not hold in real contacts. The 25 electron barriers that were calculated at 0.6 eV or less, with 1.5 eV or more for holes, were 0.5 eV too low on average. About a fifth of the library was added after this comparison: most of its magnets, ordered alloys and semimetals, every crystal of over 24 atoms, and those with Pr, Nd or a noble gas. Eleven electron barriers with those metals, seven of them Cr's, were then 0.77 eV off, or 0.43 without Cr on BN, which was 2.2 eV too low. Three more were stopped unfinished.", "properties": {"electron barrier": {"bar": "missed, with an error in a change of substrate of 0.63 eV, against a bar of 0.40 and 1.31 for predicting no change", "least_change_taken_as_resolved": "0.65 eV"}, "hole barrier": {"bar": "missed, with an error in a change of substrate of 0.80 eV, against a bar of 0.40 and 1.71 for predicting no change", "least_change_taken_as_resolved": "0.8 eV"}}, "failed": {"a barrier's change between two metals on one substrate": "an error of 0.44 eV, against a bar of 0.40 and 0.38 for predicting no change", "work of separation": "an error in a change of 1.04 J/m², against a bar of 0.45 and 0.54 for predicting no change"}}, "known_limit": "Against measurements of liquid metals on crystals with a gap, this method's works of separation did worse than predicting no change. They are those of ideal, clean faces, and can be many times the measured ones, above all on diamond, SiC and nitrides.", "warnings": ["Nothing tests how far the two crystals would react in time, or whether this interface could be grown. Other faces, endings or oxygen contents can give very different values."], "caution": "Some of these results are doubtful; see the notes after them.", "substrate": {"formula": "HfSe3", "space_group": "P2_1/m", "lattice_lengths_A": [5.377, 3.723, 9.495], "face": "(001)", "cells_in_the_ending": 1, "outer_planes_before_relaxing": "Se₂, Hf at 1.6 Å, Se at 2.6 Å", "on_the_relaxed_bare_face": "each element's outermost atom lies at a depth of 0.0 Å for Se and 1.6 Å for Hf", "hse06_gap_eV": 0.83, "r2scan_rvv10_gap_without_spin_orbit_coupling_eV": 0.45, "spin_orbit_coupling_included": true, "bare_ionisation_energy_eV": 5.64, "bare_electron_affinity_eV": 4.81}, "film": {"formula": "RuAl", "space_group": "Pm-3m", "lattice_lengths_A": [2.979, 2.979, 2.979], "face": "(110)", "cells_in_the_ending": 1, "outer_planes_before_relaxing": "RuAl, RuAl at 2.1 Å", "on_the_relaxed_bare_face": "each element's outermost atom lies at a depth of 0.0 Å for Ru and 0.0 Å for Al", "note": "The lattice lengths are the unstrained crystal's, and the bare levels the strained film's.", "bare_work_function_eV": 4.77}, "fit": "3 cells of RuAl(110) on 2 of HfSe₃(001), with [1-11] along [100], in 40.0 Å² and 84 atoms; the film is strained by +4.2% and +2.1% in the plane and −2.0% along its normal", "values": {"electron_barrier_eV": 0.03, "hole_barrier_eV": 0.8, "work_of_separation_J_per_m2": 1.66, "shortest_distance_across_A": 2.47, "interface_dipole_eV": -0.07}, "standard_errors": {"electron_barrier_eV": 0.2, "hole_barrier_eV": 0.2, "interface_dipole_eV": 0.2}, "definitions": {"electron_barrier_eV": "The substrate's conduction edge less the Fermi level.", "hole_barrier_eV": "The Fermi level less the substrate's valence edge.", "work_of_separation_J_per_m2": "The energy to part the interface into two relaxed slabs, with the film still strained.", "shortest_distance_across_A": "The shortest distance between an atom of the substrate and one of the film.", "interface_dipole_eV": "How far joining raises the film's levels against the substrate's, from where a common vacuum level puts them.", "standard_errors": "Rough allowances for tied endings, a field in a slab, charge in r²SCAN's bands or a semimetal's gap on the k-mesh. They aren't statistical, and leave out the method's own error."}, "search": ["the learned potential PET-MAD, with D3's dispersion, relaxed 32 placings, and has a work of separation of 1.88 J/m² for this one", "HfSe₃ ends, before relaxing and in one cell of its face, in Se₂, Hf at 1.6 Å, Se at 2.6 Å", "RuAl ends, before relaxing and in one cell of its face, in RuAl, RuAl at 2.1 Å"], "other_endings": [], "bonding": "shortest distance across 2.47 Å (Ru–Se, the film's atom first); contacts within 1.17 times their covalent radii and 0.7 Å of both atoms' shortest: Ru–Se 15.0 per nm² at 2.47–2.67 Å, Al–Se 5.0 per nm² at 2.52–2.55 Å", "structure": {"cell_A": [[0.0, 5.377, 0.0], [-7.446, 0.0, 0.0], [0.0, 0.0, 50.4]], "symbols": "Se Se Hf Se Se Hf Se Se Se Se Hf Se Se Hf Se Se Se Se Hf Se Se Hf Se Se Se Se Hf Se Se Hf Se Se Se Se Hf Se Se Hf Se Se Se Se Hf Se Se Hf Se Se Ru Al Ru Al Ru Al Ru Al Ru Al Ru Al Ru Al Ru Al Ru Al Ru Al Ru Al Ru Al Ru Al Ru Al Ru Al Ru Al Ru Al Ru Al", "substrate_atoms": 48, "positions_from_the_learned_potential_A": [[-2.79, 5.16, 6.53], [-2.8, 2.14, 6.55], [-0.93, 0.96, 8.15], [-0.93, 3.65, 9.14], [-2.79, 0.96, 10.12], [-2.79, 3.65, 11.11], [-0.93, 2.45, 12.71], [-0.93, 4.82, 12.74], [-2.79, 1.01, 15.95], [-2.79, 3.38, 15.98], [-0.93, 2.18, 17.58], [-0.93, 4.88, 18.56], [-2.79, 2.18, 19.55], [-2.79, 4.88, 20.52], [-0.93, 3.68, 22.12], [-0.93, 0.67, 22.15], [-2.79, 2.24, 25.36], [-2.79, 4.61, 25.4], [-0.93, 3.42, 26.99], [-0.93, 0.75, 28.01], [-2.78, 3.45, 28.96], [-2.78, 0.83, 29.98], [-0.91, 4.77, 31.31], [-0.98, 2.1, 31.7], [-6.51, 5.16, 6.53], [-6.52, 2.14, 6.55], [-4.66, 0.96, 8.15], [-4.65, 3.65, 9.14], [-6.52, 0.96, 10.12], [-6.52, 3.65, 11.11], [-4.65, 2.45, 12.71], [-4.65, 4.82, 12.74], [-6.52, 1.01, 15.95], [-6.52, 3.38, 15.98], [-4.65, 2.18, 17.58], [-4.65, 4.88, 18.56], [-6.52, 2.18, 19.55], [-6.52, 4.88, 20.52], [-4.65, 3.68, 22.12], [-4.65, 0.67, 22.15], [-6.52, 2.24, 25.36], [-6.52, 4.61, 25.4], [-4.65, 3.42, 26.99], [-4.66, 0.75, 28.02], [-6.51, 3.44, 28.96], [-6.53, 0.83, 29.97], [-4.69, 4.87, 31.35], [-4.62, 2.24, 31.63], [-6.48, 2.15, 43.87], [-1.52, 1.25, 43.85], [-0.28, 0.36, 41.83], [-0.28, 3.05, 41.86], [-6.48, 2.15, 39.81], [-1.52, 1.26, 39.79], [-0.28, 0.36, 37.74], [-0.28, 3.05, 37.76], [-6.48, 2.15, 35.71], [-1.52, 1.26, 35.65], [-0.35, 0.38, 33.5], [-0.2, 3.17, 33.82], [-1.52, 3.94, 43.87], [-4.0, 3.05, 43.85], [-2.76, 2.15, 41.83], [-2.76, 4.84, 41.86], [-1.52, 3.95, 39.81], [-4.0, 3.05, 39.79], [-2.76, 2.15, 37.74], [-2.76, 4.84, 37.76], [-1.53, 3.93, 35.7], [-3.99, 3.03, 35.67], [-2.79, 2.14, 33.46], [-2.76, 4.83, 33.76], [-4.0, 0.36, 43.87], [-6.48, 4.84, 43.85], [-5.24, 3.94, 41.83], [-5.24, 1.25, 41.86], [-4.0, 0.36, 39.81], [-6.48, 4.84, 39.79], [-5.24, 3.94, 37.74], [-5.24, 1.25, 37.76], [-4.0, 0.36, 35.7], [-6.48, 4.85, 35.69], [-5.19, 3.93, 33.56], [-5.32, 1.14, 33.79]], "relaxed_positions_A": [[-2.79, 5.16, 6.53], [-2.8, 2.14, 6.55], [-0.93, 0.96, 8.15], [-0.93, 3.65, 9.14], [-2.79, 0.96, 10.12], [-2.79, 3.65, 11.11], [-0.93, 2.45, 12.71], [-0.93, 4.82, 12.74], [-2.79, 1.01, 15.95], [-2.79, 3.38, 15.98], [-0.93, 2.18, 17.58], [-0.93, 4.88, 18.56], [-2.79, 2.18, 19.55], [-2.79, 4.88, 20.52], [-0.93, 3.68, 22.12], [-0.93, 0.67, 22.15], [-2.79, 2.24, 25.36], [-2.79, 4.61, 25.4], [-0.93, 3.42, 26.99], [-0.94, 0.76, 27.99], [-2.78, 3.45, 28.95], [-2.78, 0.84, 30.0], [-0.91, 4.76, 31.29], [-0.98, 2.1, 31.68], [-6.51, 5.16, 6.53], [-6.52, 2.14, 6.55], [-4.66, 0.96, 8.15], [-4.65, 3.65, 9.14], [-6.52, 0.96, 10.12], [-6.52, 3.65, 11.11], [-4.65, 2.45, 12.71], [-4.65, 4.82, 12.74], [-6.52, 1.01, 15.95], [-6.52, 3.38, 15.98], [-4.65, 2.18, 17.58], [-4.65, 4.88, 18.56], [-6.52, 2.18, 19.55], [-6.52, 4.88, 20.52], [-4.65, 3.68, 22.12], [-4.65, 0.67, 22.15], [-6.52, 2.24, 25.36], [-6.52, 4.61, 25.4], [-4.65, 3.42, 26.99], [-4.66, 0.75, 28.02], [-6.52, 3.44, 28.95], [-6.54, 0.83, 29.98], [-4.7, 4.86, 31.34], [-4.63, 2.22, 31.61], [-6.49, 2.13, 43.89], [-1.52, 1.24, 43.87], [-0.28, 0.34, 41.85], [-0.28, 3.03, 41.89], [-6.49, 2.14, 39.83], [-1.52, 1.24, 39.81], [-0.28, 0.35, 37.74], [-0.28, 3.03, 37.77], [-6.48, 2.13, 35.71], [-1.53, 1.26, 35.64], [-0.34, 0.36, 33.49], [-0.21, 3.16, 33.84], [-1.52, 3.92, 43.89], [-4.01, 3.03, 43.87], [-2.76, 2.13, 41.85], [-2.76, 4.82, 41.89], [-1.52, 3.93, 39.83], [-4.0, 3.03, 39.81], [-2.76, 2.13, 37.74], [-2.76, 4.83, 37.78], [-1.53, 3.93, 35.73], [-3.99, 3.01, 35.66], [-2.79, 2.12, 33.47], [-2.76, 4.82, 33.76], [-4.0, 0.34, 43.89], [-6.49, 4.82, 43.87], [-5.25, 3.93, 41.85], [-5.25, 1.24, 41.89], [-4.0, 0.34, 39.83], [-6.49, 4.82, 39.81], [-5.24, 3.93, 37.75], [-5.24, 1.24, 37.77], [-4.0, 0.34, 35.72], [-6.49, 4.84, 35.68], [-5.2, 3.94, 33.57], [-5.31, 1.13, 33.81]], "largest_force_eV_per_A": 0.01}, "notes_on_the_results": {"warnings": ["The Fermi level has reached r²SCAN's own conduction band, whose carriers hold it back, so the barriers are less sure. The edges are read just behind the relaxed atoms."]}, "run_times": ["structure search with the learned potential PET-MAD and D3 (84 atoms): 95 s on 16 vCPUs (Intel Xeon).", "r²SCAN+rVV10 potentials and edges of a bulk crystal in our DFT code (8 atoms): 6 s on 16 vCPUs (AMD EPYC).", "HSE06 band edges of a bulk crystal in our DFT code (8 atoms): 15 s on 16 vCPUs (AMD EPYC).", "r²SCAN+rVV10 relaxation of a slab in our DFT code, 3 runs (36 to 84 atoms): 36 to 835 s each on 16 vCPUs (AMD EPYC, Intel Xeon).", "r²SCAN+rVV10 single point of a slab in our DFT code, 3 runs (36 to 84 atoms): 48 to 483 s each on 16 vCPUs (AMD EPYC, Intel Xeon)."]}